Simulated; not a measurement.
{"series": "Pairs of S on a site of N with a defect on a site of N in wurtzite AlN, at the charge 0", "what_changes": "the partner", "about": "These values are gathered from the members' own records, and the series may have further members that aren't given here. A pair of members is compared in the methods that have both. The methods disagree on it if two put it in opposite orders, each by more than any stated margin, and it's otherwise too close to tell if one is within that margin. Signs are counted likewise. A percentage is null where the mean size is within the margin. Agreement between methods doesn't show that they're right.", "quantities": [{"quantity": "the relaxation volume, in Å³", "methods_and_checks": ["Plane-wave PAW DFT, from supercells' stresses, with each method on its own lattice. Against measurements, and as a share of their mean size, HSE06 missed the volumes of 12 dopants in Si, Ge, GaAs and diamond by 20% on average, the pressure shifts of 16 levels in Si, Ge, GaAs and InP by 19%, and the traceless dipoles of 6 defects in Si and diamond by 26%, with every clear sign right. Most of those levels' shifts are largely the band's own. No other host was checked, and so no oxide or nitride."], "members": [{"member": "C on a site of N", "HSE06": 15.9, "DD-r²SCAN": 15.9, "r²SCAN": 16.1}, {"member": "O on a site of N", "HSE06": 16.8, "DD-r²SCAN": 16.8, "r²SCAN": 17.0}, {"member": "S on a site of N", "HSE06": 28.2, "DD-r²SCAN": 28.1, "r²SCAN": 28.7}, {"member": "a vacancy of N", "HSE06": 13.2, "DD-r²SCAN": 13.2, "r²SCAN": 13.3}], "agreement": {"margin": 0.7, "all methods": {"on_each_member's_sign": {"agree": 4, "disagree": 0}, "on_each_pair's_order": {"agree": 6, "disagree": 0}}, "DD-r²SCAN against HSE06": {"on_each_member's_sign": {"agree": 4, "disagree": 0}, "on_each_pair's_order": {"agree": 6, "disagree": 0}, "mean_difference": -0.025, "mean_absolute_difference_as_percent_of_the_mean_size": 0.1, "mean_absolute_difference_in_changes_between_members_as_percent_of_their_mean_size": 0.7}, "r²SCAN against HSE06": {"on_each_member's_sign": {"agree": 4, "disagree": 0}, "on_each_pair's_order": {"agree": 6, "disagree": 0}, "mean_difference": 0.25, "mean_absolute_difference_as_percent_of_the_mean_size": 1.3, "mean_absolute_difference_in_changes_between_members_as_percent_of_their_mean_size": 2.6}}}]}